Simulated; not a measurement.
{"material": "Pnma CaZrO₃(100) on Pm-3m Na₃OCl(110)", "family": "junctions of semiconductors and insulators", "design": {"substrate": "Na3OCl", "film": "CaZrO3", "fit": 1}, "method": "One abrupt interface between two stoichiometric slabs in vacuum, at 0 K, with the film strained to the substrate. Indices are on the axes of each space group's standard setting. Each crystal was relaxed beforehand in r²SCAN+rVV10 in VASP. The learned potential PET-MAD ranked its faces and endings, and with D3 chose the arrangement, and but for magnetic metals and some other magnets set the film's thinning and inner displacements and each slab's far face, which DFT holds as they are. r²SCAN+rVV10 in our DFT code (PAW, 480 eV, dipole correction) relaxed up to 6 Å on each side of the interface, and the same atoms of each slab alone, for up to three pairs of endings. The values are those of the pair with the highest work of separation less the cost of its two cuts, which is the potential's less what the bare slabs gain in DFT. Band edges are those of the unstrained bulk crystals in HSE06, plus any spin–orbit shift from r²SCAN in VASP, lined up by the atoms' potentials in each slab's middle, and followed to the interface along any field there.", "check_against_measurements": {"summary": "The valence offsets were compared with published measurements on 103 pairs, whatever face was measured, and the conduction offsets on 40, many of them derived from measured gaps. They were 0.91 and 0.93 eV off (root mean square). Half of the valence offsets were within 0.38 eV, but 19 missed by over 1 eV, and the worst by 3.9 eV. Sorted afterwards, those with a face that is said to be made neutral by a partly filled plane, or with a warning of a field, did no better than predicting no change, and those with a gap of over 6 eV were about 1.2 eV off. The work and the dipole are unchecked. About a fifth of the library was added after this comparison: most of its magnets, ordered alloys and semimetals, every crystal of over 24 atoms, and those with Pr, Nd or a noble gas.", "properties": {"valence offset": {"bar": "missed, with a mean error in a change of 0.92 eV, against a bar of 0.35 and 1.76 for predicting no change", "least_change_taken_as_resolved": "0.95 eV"}, "conduction offset": {"bar": "missed, with a mean error in a change of 0.70 eV, against a bar of 0.35 and 1.42 for predicting no change", "least_change_taken_as_resolved": "0.95 eV"}}}, "warnings": ["Nothing tests how far the two crystals would react in time, or whether this interface could be grown. Other faces, endings or oxygen contents can give very different values."], "caution": "Some of these results are doubtful; see the notes after them.", "substrate": {"formula": "Na3OCl", "space_group": "Pm-3m", "lattice_lengths_A": [4.433, 4.433, 4.433], "face": "(110)", "cells_in_the_ending": 1, "outer_planes_before_relaxing": "Na, NaOCl at 1.6 Å (the cut goes through a plane of Na₂, and leaves it partly filled, with Na)", "on_the_relaxed_bare_face": "each element's outermost atom lies at a depth of 0.0 Å for Na, 1.0 Å for O and 1.0 Å for Cl", "hse06_gap_eV": 3.66, "r2scan_rvv10_gap_without_spin_orbit_coupling_eV": 2.75, "spin_orbit_coupling_included": false, "bare_ionisation_energy_eV": 3.74, "bare_electron_affinity_eV": 0.07}, "film": {"formula": "CaZrO3", "space_group": "Pnma", "lattice_lengths_A": [5.766, 7.999, 5.572], "face": "(100)", "cells_in_the_ending": 1, "outer_planes_before_relaxing": "O₂, CaO at 0.9 Å, Zr₂O at 1.2 Å, Ca at 1.5 Å", "on_the_relaxed_bare_face": "each element's outermost atom lies at a depth of 0.0 Å for O, 0.5 Å for Ca and 0.8 Å for Zr", "note": "The lattice lengths are the unstrained crystal's, and the bare levels the strained film's.", "hse06_gap_eV": 5.63, "r2scan_rvv10_gap_without_spin_orbit_coupling_eV": 4.57, "spin_orbit_coupling_included": true, "bare_ionisation_energy_eV": 7.56, "bare_electron_affinity_eV": 1.93}, "fit": "2 cells of CaZrO₃(100) on 3 of Na₃OCl(110), with [010] along [1-11], in 83.4 Å² and 230 atoms; the film is strained by −2.6% and −4.0% in the plane and +2.2% along its normal", "values": {"valence_offset_eV": -1.43, "conduction_offset_eV": 0.54, "work_of_separation_J_per_m2": 0.92, "shortest_distance_across_A": 1.99, "interface_dipole_eV": 2.4, "alignment": "straddling (type I), with the lower conduction edge in Na₃OCl and the higher valence edge in Na₃OCl"}, "standard_errors": {}, "definitions": {"valence_offset_eV": "The film's valence edge less the substrate's.", "conduction_offset_eV": "The film's conduction edge less the substrate's.", "work_of_separation_J_per_m2": "The energy to part the interface into two relaxed slabs, with the film still strained.", "shortest_distance_across_A": "The shortest distance between an atom of the substrate and one of the film.", "interface_dipole_eV": "How far joining raises the film's levels against the substrate's, from where a common vacuum level puts them."}, "search": ["the learned potential PET-MAD, with D3's dispersion, relaxed 32 placings, and has a work of separation of 1.03 J/m² for this one", "Na₃OCl ends, before relaxing and in one cell of its face, in Na, NaOCl at 1.6 Å (the cut goes through a plane of Na₂, and leaves it partly filled, with Na)", "CaZrO₃ ends, before relaxing and in one cell of its face, in O₂, CaO at 0.9 Å, Zr₂O at 1.2 Å, Ca at 1.5 Å"], "other_endings": [], "bonding": "shortest distance across 1.99 Å (Zr–O, the film's atom first); contacts within 1.17 times their covalent radii and 0.7 Å of both atoms' shortest: Zr–O 1.2 per nm² at 1.99 Å, O–Na 12.0 per nm² at 2.17–2.68 Å, Ca–O 2.4 per nm² at 2.29–2.35 Å, Ca–Na 1.2 per nm² at 2.89 Å, Zr–Na 1.2 per nm² at 3.11 Å", "structure": {"cell_A": [[4.433, 6.269, 0.0], [-8.865, 6.269, 0.0], [0.0, 0.0, 53.76]], "symbols": "Na Na O Cl Na Na Na O Cl Na Na Na O Cl Na Na Na O Cl Na Na Na O Cl Na Na Na O Cl Na Na Na O Cl Na Na Na O Cl Na Na Na O Cl Na Na Na O Cl Na Na Na O Cl Na Na Na O Cl Na Na Na O Cl Na Na Na O Cl Na Na Na O Cl Na Na Na O Cl Na Na Na O Cl Na Na Na O Cl Na O O Ca O Zr Zr O Ca O O O O Ca O Zr Zr O Ca O O O O Ca O Zr Zr O Ca O O O O Ca O Zr Zr O Ca O O O O Ca O Zr Zr O Ca O O O O Ca O Zr Zr O Ca O O O O Ca O Zr Zr O Ca O O O O Ca O Zr Zr O Ca O O O O Ca O Zr Zr O Ca O O O O Ca O Zr Zr O Ca O O O O Ca O Zr Zr O Ca O O O O Ca O Zr Zr O Ca O O O O Ca O Zr Zr O Ca O O O O Ca O Zr Zr O Ca O O", "substrate_atoms": 90, "positions_from_the_learned_potential_A": [[-2.21, 8.22, 7.41], [-4.43, 5.99, 8.25], [-2.21, 6.33, 8.42], [-4.43, 9.42, 8.45], [-2.21, 10.79, 9.77], [-2.22, 7.56, 10.26], [-4.43, 9.43, 11.54], [-2.21, 9.39, 11.53], [-4.44, 6.25, 11.63], [-2.22, 7.84, 13.13], [-6.65, 4.7, 13.13], [-4.43, 6.27, 14.69], [-2.22, 6.27, 14.69], [-4.43, 9.4, 14.69], [-6.65, 4.7, 16.26], [-2.22, 7.84, 16.26], [-4.43, 9.4, 17.83], [-2.22, 9.4, 17.83], [-4.43, 6.27, 17.83], [-2.22, 7.84, 19.4], [-6.65, 4.7, 19.4], [-4.39, 5.94, 20.99], [-2.16, 6.17, 21.03], [-4.59, 9.42, 20.8], [-2.37, 10.73, 22.34], [-2.5, 7.76, 22.53], [-4.45, 8.42, 25.14], [-2.83, 9.33, 23.97], [-4.75, 6.06, 23.76], [-2.69, 11.11, 25.16], [-6.64, 8.22, 7.41], [-4.43, 12.26, 8.25], [-6.65, 6.33, 8.42], [0.0, 3.15, 8.45], [2.22, 4.52, 9.77], [-6.65, 7.56, 10.26], [0.0, 3.16, 11.54], [-6.65, 9.39, 11.53], [-4.44, 12.52, 11.63], [-6.65, 7.84, 13.13], [2.22, 4.7, 13.13], [0.0, 0.0, 14.69], [-6.65, 6.27, 14.69], [0.0, 3.13, 14.69], [2.22, 4.7, 16.26], [-6.65, 7.84, 16.26], [0.0, 3.13, 17.83], [2.22, 3.13, 17.83], [0.0, 0.0, 17.83], [-6.65, 7.84, 19.4], [2.22, 4.7, 19.4], [0.03, 0.18, 20.98], [-6.64, 6.22, 20.91], [0.43, 3.14, 21.65], [2.49, 4.82, 22.38], [-6.49, 7.63, 22.51], [0.38, 2.61, 24.94], [-6.42, 7.94, 26.23], [-0.08, 0.06, 23.83], [2.12, 5.78, 25.42], [-2.21, 1.95, 7.41], [0.0, 5.99, 8.25], [2.22, 6.33, 8.42], [-4.43, 3.15, 8.45], [-2.21, 4.52, 9.77], [2.21, 7.56, 10.26], [-4.43, 3.16, 11.54], [-2.21, 3.12, 11.53], [-0.0, 6.25, 11.63], [-2.22, 1.57, 13.13], [-2.22, 4.7, 13.13], [0.0, 6.27, 14.69], [2.22, 6.27, 14.69], [-4.43, 3.13, 14.69], [-2.22, 4.7, 16.26], [-2.22, 1.57, 16.26], [-4.43, 3.13, 17.83], [-2.22, 3.13, 17.83], [0.0, 6.27, 17.83], [-2.22, 1.57, 19.4], [-2.22, 4.7, 19.4], [0.06, 6.53, 21.1], [2.28, 6.38, 20.96], [-0.11, 9.39, 20.74], [-1.63, 4.82, 23.0], [-2.12, 1.82, 23.08], [-1.55, 8.29, 25.39], [-1.74, 3.38, 24.93], [0.15, 6.65, 23.85], [-3.64, 4.35, 25.29], [-0.63, 5.12, 46.35], [-2.75, 2.12, 46.35], [1.33, 6.18, 45.88], [0.73, 1.9, 46.03], [-8.65, 6.25, 45.59], [-6.49, 9.3, 45.59], [-1.2, 7.97, 46.16], [-0.99, 3.12, 45.3], [1.26, 4.44, 44.29], [2.95, 6.84, 44.29], [-1.54, 5.45, 43.76], [-3.36, 2.87, 43.76], [3.28, 4.8, 42.91], [-0.54, 2.81, 42.93], [-2.14, 1.57, 42.63], [0.09, 4.72, 42.63], [0.63, 6.68, 42.34], [-3.19, 4.68, 42.24], [1.67, 4.16, 41.4], [3.35, 6.54, 41.4], [-1.06, 4.97, 40.84], [-2.76, 2.57, 40.84], [1.23, 6.25, 40.03], [0.64, 1.97, 39.95], [-8.81, 6.3, 39.66], [-6.59, 9.43, 39.67], [-0.52, 7.49, 39.38], [-1.12, 3.21, 39.3], [1.18, 4.49, 38.49], [2.87, 6.89, 38.49], [-1.56, 5.32, 37.89], [-3.26, 2.93, 37.9], [3.31, 4.78, 37.08], [-0.52, 2.79, 37.0], [-2.16, 1.6, 36.72], [0.06, 4.73, 36.72], [0.64, 6.67, 36.44], [-3.2, 4.68, 36.35], [1.68, 4.14, 35.54], [3.37, 6.54, 35.54], [-1.06, 4.97, 34.95], [-2.76, 2.57, 34.95], [1.23, 6.25, 34.14], [0.64, 1.97, 34.06], [-8.81, 6.3, 33.77], [-6.59, 9.43, 33.77], [-0.52, 7.49, 33.49], [-1.12, 3.21, 33.41], [1.18, 4.49, 32.6], [2.87, 6.89, 32.6], [-1.54, 5.32, 32.01], [-3.26, 2.92, 32.01], [3.29, 4.72, 31.22], [-0.54, 2.79, 31.13], [-2.18, 1.59, 30.83], [0.09, 4.7, 30.79], [0.61, 6.68, 30.52], [-3.12, 4.66, 30.52], [1.69, 4.09, 29.66], [3.36, 6.44, 29.74], [-0.99, 4.98, 29.02], [-2.75, 2.63, 29.12], [1.14, 6.09, 28.24], [0.56, 1.97, 28.25], [4.29, 6.36, 28.0], [-6.65, 9.34, 27.63], [-0.46, 7.47, 27.4], [-1.2, 3.2, 27.25], [0.96, 4.32, 26.72], [2.79, 7.11, 27.0], [-5.06, 8.25, 46.35], [-7.18, 5.25, 46.35], [-3.1, 9.32, 45.88], [-3.7, 5.04, 46.03], [-4.22, 3.11, 45.59], [-2.06, 6.17, 45.59], [3.23, 4.84, 46.16], [-5.43, 6.26, 45.3], [-3.18, 7.57, 44.29], [-1.48, 9.97, 44.29], [-5.97, 8.58, 43.76], [-7.79, 6.0, 43.76], [-1.15, 7.93, 42.91], [-4.97, 5.94, 42.93], [-6.57, 4.71, 42.63], [-4.34, 7.86, 42.63], [-3.8, 9.81, 42.34], [-7.62, 7.81, 42.24], [-2.76, 7.3, 41.4], [-1.08, 9.67, 41.4], [-5.49, 8.1, 40.84], [-7.19, 5.71, 40.84], [-3.2, 9.38, 40.03], [-3.8, 5.1, 39.95], [-4.38, 3.16, 39.66], [-2.16, 6.3, 39.67], [-4.96, 10.63, 39.38], [-5.55, 6.35, 39.3], [-3.26, 7.63, 38.49], [-1.56, 10.03, 38.49], [-6.0, 8.46, 37.89], [-7.69, 6.06, 37.9], [-1.12, 7.91, 37.08], [-4.96, 5.93, 37.0], [-6.59, 4.73, 36.72], [-4.38, 7.87, 36.72], [-3.8, 9.81, 36.44], [-7.63, 7.82, 36.35], [-2.76, 7.27, 35.54], [-1.06, 9.67, 35.54], [-5.49, 8.1, 34.95], [-7.19, 5.71, 34.95], [-3.2, 9.38, 34.14], [-3.8, 5.1, 34.06], [-4.38, 3.16, 33.77], [-2.16, 6.3, 33.77], [-4.96, 10.63, 33.49], [-5.55, 6.35, 33.41], [-3.26, 7.63, 32.6], [-1.56, 10.03, 32.6], [-5.97, 8.45, 32.0], [-7.67, 6.09, 31.99], [-1.14, 7.9, 31.27], [-4.93, 5.9, 31.06], [-6.63, 4.79, 30.83], [-4.41, 7.87, 30.81], [-3.76, 9.78, 30.52], [-7.6, 7.92, 30.41], [-2.73, 7.14, 29.73], [-1.03, 9.64, 29.69], [-5.46, 8.11, 29.06], [-7.18, 5.66, 28.99], [-3.27, 9.53, 28.18], [-3.37, 4.82, 27.6], [-0.03, 9.36, 28.04], [-2.13, 6.42, 27.98], [-4.96, 10.67, 27.29], [-5.38, 6.35, 27.52], [-3.34, 7.58, 26.94], [-1.38, 10.26, 26.85]], "relaxed_positions_A": [[-2.21, 8.22, 7.41], [-4.43, 5.99, 8.25], [-2.21, 6.33, 8.42], [-4.43, 9.42, 8.45], [-2.21, 10.79, 9.77], [-2.22, 7.56, 10.26], [-4.43, 9.43, 11.54], [-2.21, 9.39, 11.53], [-4.44, 6.25, 11.63], [-2.22, 7.84, 13.13], [-6.65, 4.7, 13.13], [-4.43, 6.27, 14.69], [-2.22, 6.27, 14.69], [-4.43, 9.4, 14.69], [-6.65, 4.7, 16.26], [-2.22, 7.84, 16.26], [-4.43, 9.4, 17.83], [-2.22, 9.4, 17.83], [-4.43, 6.27, 17.83], [-2.22, 7.84, 19.4], [-6.65, 4.7, 19.4], [-4.38, 5.92, 21.01], [-2.15, 6.16, 21.06], [-4.56, 9.37, 20.81], [-2.37, 10.73, 22.36], [-2.5, 7.79, 22.53], [-4.49, 8.45, 25.17], [-2.9, 9.35, 23.98], [-4.73, 6.06, 23.83], [-2.73, 11.12, 25.19], [-6.64, 8.22, 7.41], [-4.43, 12.26, 8.25], [-6.65, 6.33, 8.42], [0.0, 3.15, 8.45], [2.22, 4.52, 9.77], [-6.65, 7.56, 10.26], [0.0, 3.16, 11.54], [-6.65, 9.39, 11.53], [-4.44, 12.52, 11.63], [-6.65, 7.84, 13.13], [2.22, 4.7, 13.13], [0.0, 0.0, 14.69], [-6.65, 6.27, 14.69], [0.0, 3.13, 14.69], [2.22, 4.7, 16.26], [-6.65, 7.84, 16.26], [0.0, 3.13, 17.83], [2.22, 3.13, 17.83], [0.0, 0.0, 17.83], [-6.65, 7.84, 19.4], [2.22, 4.7, 19.4], [0.05, 0.25, 21.01], [-6.64, 6.22, 20.93], [0.49, 3.17, 21.9], [2.66, 4.77, 22.38], [-6.4, 7.65, 22.52], [0.4, 2.68, 24.9], [-6.43, 7.95, 26.26], [-0.12, 0.07, 23.92], [2.0, 5.9, 25.42], [-2.21, 1.95, 7.41], [0.0, 5.99, 8.25], [2.22, 6.33, 8.42], [-4.43, 3.15, 8.45], [-2.21, 4.52, 9.77], [2.21, 7.56, 10.26], [-4.43, 3.16, 11.54], [-2.21, 3.12, 11.53], [-0.0, 6.25, 11.63], [-2.22, 1.57, 13.13], [-2.22, 4.7, 13.13], [0.0, 6.27, 14.69], [2.22, 6.27, 14.69], [-4.43, 3.13, 14.69], [-2.22, 4.7, 16.26], [-2.22, 1.57, 16.26], [-4.43, 3.13, 17.83], [-2.22, 3.13, 17.83], [0.0, 6.27, 17.83], [-2.22, 1.57, 19.4], [-2.22, 4.7, 19.4], [0.07, 6.53, 21.13], [2.29, 6.4, 21.01], [-0.09, 9.38, 20.78], [-1.64, 4.85, 23.06], [-2.13, 1.8, 23.0], [-1.65, 8.3, 25.43], [-1.75, 3.37, 24.98], [0.04, 6.81, 23.9], [-3.72, 4.22, 25.27], [-0.64, 5.11, 46.39], [-2.76, 2.11, 46.39], [1.32, 6.18, 45.92], [0.72, 1.9, 46.07], [-8.66, 6.24, 45.62], [-6.5, 9.3, 45.62], [-1.21, 7.97, 46.2], [-1.01, 3.12, 45.33], [1.24, 4.43, 44.33], [2.94, 6.83, 44.33], [-1.55, 5.44, 43.8], [-3.37, 2.86, 43.8], [3.27, 4.79, 42.95], [-0.55, 2.8, 42.96], [-2.15, 1.57, 42.66], [0.08, 4.72, 42.66], [0.62, 6.67, 42.38], [-3.2, 4.67, 42.27], [1.66, 4.16, 41.44], [3.34, 6.53, 41.44], [-1.07, 4.96, 40.88], [-2.77, 2.57, 40.88], [1.22, 6.24, 40.06], [0.62, 1.96, 39.98], [-8.82, 6.29, 39.7], [-6.6, 9.43, 39.7], [-0.54, 7.49, 39.42], [-1.13, 3.21, 39.34], [1.16, 4.49, 38.52], [2.86, 6.89, 38.52], [-1.58, 5.32, 37.93], [-3.27, 2.92, 37.93], [3.3, 4.78, 37.12], [-0.54, 2.79, 37.04], [-2.17, 1.59, 36.75], [0.04, 4.73, 36.75], [0.63, 6.67, 36.47], [-3.21, 4.68, 36.39], [1.66, 4.13, 35.58], [3.36, 6.53, 35.58], [-1.07, 4.96, 34.98], [-2.77, 2.57, 34.98], [1.22, 6.24, 34.17], [0.62, 1.96, 34.09], [-8.82, 6.29, 33.81], [-6.6, 9.43, 33.81], [-0.54, 7.49, 33.52], [-1.13, 3.21, 33.44], [1.16, 4.49, 32.63], [2.86, 6.89, 32.63], [-1.56, 5.31, 32.05], [-3.27, 2.92, 32.05], [3.27, 4.71, 31.25], [-0.55, 2.78, 31.17], [-2.2, 1.59, 30.86], [0.07, 4.69, 30.82], [0.6, 6.67, 30.57], [-3.13, 4.66, 30.54], [1.67, 4.08, 29.69], [3.35, 6.44, 29.78], [-1.01, 4.98, 29.05], [-2.77, 2.63, 29.16], [1.13, 6.07, 28.29], [0.55, 1.97, 28.27], [4.27, 6.36, 28.03], [-6.66, 9.35, 27.65], [-0.48, 7.46, 27.44], [-1.2, 3.19, 27.26], [0.95, 4.33, 26.74], [2.76, 7.11, 27.06], [-5.07, 8.25, 46.39], [-7.2, 5.25, 46.39], [-3.11, 9.31, 45.92], [-3.71, 5.03, 46.07], [-4.23, 3.11, 45.62], [-2.07, 6.16, 45.62], [3.22, 4.83, 46.2], [-5.44, 6.25, 45.33], [-3.19, 7.56, 44.33], [-1.49, 9.97, 44.33], [-5.99, 8.57, 43.8], [-7.81, 5.99, 43.8], [-1.16, 7.93, 42.95], [-4.99, 5.93, 42.96], [-6.58, 4.7, 42.66], [-4.36, 7.85, 42.66], [-3.81, 9.81, 42.38], [-7.64, 7.81, 42.27], [-2.78, 7.29, 41.44], [-1.1, 9.66, 41.44], [-5.51, 8.1, 40.88], [-7.2, 5.7, 40.88], [-3.21, 9.38, 40.06], [-3.81, 5.1, 39.98], [-4.39, 3.16, 39.7], [-2.17, 6.29, 39.7], [-4.97, 10.62, 39.42], [-5.56, 6.34, 39.34], [-3.27, 7.62, 38.52], [-1.57, 10.02, 38.52], [-6.01, 8.45, 37.93], [-7.7, 6.06, 37.93], [-1.13, 7.91, 37.12], [-4.97, 5.92, 37.04], [-6.6, 4.73, 36.75], [-4.39, 7.86, 36.75], [-3.81, 9.8, 36.47], [-7.65, 7.81, 36.39], [-2.77, 7.27, 35.58], [-1.07, 9.67, 35.58], [-5.51, 8.1, 34.98], [-7.2, 5.7, 34.98], [-3.21, 9.38, 34.17], [-3.81, 5.1, 34.09], [-4.39, 3.16, 33.81], [-2.17, 6.29, 33.81], [-4.97, 10.62, 33.52], [-5.56, 6.34, 33.44], [-3.27, 7.62, 32.63], [-1.57, 10.02, 32.63], [-5.99, 8.45, 32.03], [-7.68, 6.09, 32.03], [-1.15, 7.9, 31.3], [-4.93, 5.89, 31.1], [-6.64, 4.79, 30.85], [-4.42, 7.86, 30.84], [-3.77, 9.78, 30.57], [-7.61, 7.91, 30.43], [-2.74, 7.14, 29.74], [-1.05, 9.65, 29.72], [-5.47, 8.11, 29.09], [-7.19, 5.67, 29.03], [-3.28, 9.52, 28.24], [-3.38, 4.81, 27.62], [-0.04, 9.35, 28.06], [-2.15, 6.41, 28.0], [-4.96, 10.66, 27.36], [-5.39, 6.35, 27.53], [-3.36, 7.58, 26.97], [-1.41, 10.25, 26.88]], "largest_force_eV_per_A": 0.061}, "notes_on_the_results": {"warnings": ["Na₃OCl's bare levels, and so the dipole, are those of its partly filled plane, and may be far from a real surface's. So may the line-up, where the crystals hardly bond.", "In the slab of CaZrO₃, the elements' potentials have shifted from the bulk's by amounts that differ by 0.40 eV, and their mean places its edges.", "The joined cell has rearranged, moving an atom of O in Na₃OCl by 2.6 Å, and another search could end elsewhere.", "The crystals have begun to react or mix, and the values include that. These atoms have lost at least half of their shortest bonds to their own crystal, and are bonded to the other: 1 O of Na₃OCl (from Na to Zr) and 2 Na of Na₃OCl (from O to O)."]}, "run_times": ["structure search with the learned potential PET-MAD and D3 (230 atoms): 635 s on 16 vCPUs (AMD EPYC).", "r²SCAN+rVV10 potentials and edges of a bulk crystal in our DFT code, 2 runs (5 to 20 atoms): 4 to 6 s each on 16 vCPUs (AMD EPYC).", "HSE06 band edges of a bulk crystal in our DFT code (5 atoms): 7 s on 16 vCPUs (AMD EPYC).", "HSE06 band edges of a bulk crystal in our DFT code (20 atoms): 22 s on 60 vCPUs (AMD EPYC).", "r²SCAN+rVV10 relaxation of a slab in our DFT code, 3 runs (90 to 230 atoms): 66 to 1,590 s each on 16 vCPUs (AMD EPYC, Intel Xeon).", "r²SCAN+rVV10 single point of a slab in our DFT code, 3 runs (90 to 230 atoms): 21 to 380 s each on 16 vCPUs (AMD EPYC, Intel Xeon)."]}